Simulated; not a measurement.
{"formula": "BaAl4O7", "space_group": "C2/c", "property": "band gap", "method": {"name": "HSE06, without phonons or spin–orbit coupling, but for the values that name the coupling", "program": "dft"}, "notes": ["Coordinates of k are in the reciprocal axes of the conventional cell."], "values": {"band_gap_eV": 5.42, "gap_type": "direct", "valence_top_at": "Γ", "conduction_bottom_at": "Γ", "least_direct_gap_eV": 5.42, "band_gap_with_spin_orbit_eV": 5.42}, "structure": {"cell": {"a": 13.2, "b": 9.247, "c": 5.613, "beta": 104.46}, "sites": [["Ba", "4e", 0, 0.1977, 0.25], ["Al", "8f", 0.1239, 0.4351, 0.7849], ["Al", "8f", 0.1736, 0.085, 0.7943], ["O", "4e", 0, 0.4934, 0.25], ["O", "8f", 0.1246, 0.0287, 0.0413], ["O", "8f", 0.1336, 0.2582, 0.6977], ["O", "8f", 0.1878, 0.4488, 0.1092]], "relaxed_in": "r²SCAN", "starting_structure": "a guess, made by putting other elements into another crystal's structure, and relaxing or resizing it with learned potentials"}, "ground_state": {"method": "r²SCAN", "program": "dft", "energy_above_hull_meV_per_atom": 16, "band_gap_eV": 4.35, "magnetic_order": "none"}, "notes_on_the_results": {"notes": ["The valence bands are as high at the zone-boundary point k = (1, 0, 0), to within 0.01 eV.", "Spin–orbit coupling doesn't change the gap in r²SCAN on this structure, and so is taken not to change HSE06's."], "on_the_method": {"known_error": "In our tests on crystals other than halides to which it gave 4 to 6 eV, HSE06 missed 14 measured band gaps by 0.4 eV on average, nearly always too narrow, and 28 edges of absorption by as much, either way."}}, "run_times": {"this_property": ["HSE06 single point with band energies (24 atoms, 18 k-points, bands at 3 k-points): 63 s on 16 vCPUs (AMD EPYC).", "r²SCAN+SOC single point with band energies (24 atoms, 32 k-points, with a search for the band edges): 3.7 min on 16 vCPUs (AMD EPYC).", "Together these used 76 vCPU-minutes.", "Of these, the runs added for a study of the band edges with spin–orbit coupling used 59 vCPU-minutes."]}}